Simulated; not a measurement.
{"film": "amorphous InGaZnO₄ of low density (5.53 g/cm³)", "defect": "an added N₂ molecule", "series": "N₂ molecules in amorphous InGaZnO₄ of low density (5.53 g/cm³), from site to site", "method": "Plane-wave PAW DFT in our DFT code, at the one k-point (¼, ¼, ¼) and at the film's own fixed lattice. r²SCAN found the structures, with the middle of a smooth cutoff at 330 eV in the searches and then at 540 eV. HSE06, DD-PBE0 and HISS are single points at those structures, at 510 eV. DD-PBE0 has 1/ε∞ = 0.292 of exact exchange, by the film's calculated ε∞, and HISS is a double range-separated hybrid. An even number of electrons was relaxed without spin, and then tested for a lower magnetic state in r²SCAN, but not in the hybrids. \"HSE06, relaxed\" is no single point, but has each structure converged again in HSE06. At each charge DFT relaxed starting structures about the site. Where a first round of those gave a form of the wanted sort, with an even number of electrons, a learned potential proposed more. The lowest form of that sort was taken, which needn't be the lowest in the cell. Where hops were searched, it then settled, step by step, into any lower minimum that it reaches with its charge kept, either over less than 0.2 eV or, if that minimum is no hop away, by a way no higher than its lowest hop. The film wasn't annealed about it. Only whole, neutral N₂ was searched. The first starts lay within about 3.5 Å of the chosen O, and were followed wherever they relaxed to. No dispersion correction was added, which would lower a molecule's energy in the film. Its turning and rattling are treated as harmonic vibrations, which is crude in a wide void. A formation energy counts from the free molecule at rest. The edges are from a 2×2×2 mesh through Γ. Electrons that spread over more than a quarter of the atoms are the band's, and give no value. Atoms' charges and spins, lengths and harmonic wavenumbers are r²SCAN's, the last with all but the defect's own atoms held. A free energy adds the ideal gases, those atoms' modes and an O₂'s spin states, less the chosen O's three modes for each O of the film that those atoms include or replace, and no other change in the film's vibrations or edges. To see whether the glass itself had relaxed, each of r²SCAN's forms was undone and relaxed, which can miss a gain. A form one hop away wasn't, and may include one. It's the end of a hop that was recorded, and others may end lower. In, Ga and Zn count as bonded to O, F or N within 2.65, 2.35 and 2.5 Å, and to Cl within 0.35 more. Two anions are bonded within 2.1 Å, or 2.3 with Cl. A metal's count of O leaves out an added O₂. Its bond to O is broken or made if it passes that length by 0.15 Å on both sides. Coordinates are in Å from the middle of the defect's anions, or from the O that has most of a lone hole, as are a form's distances to the chosen site and to other forms. The film's change leaves out any atom that is added or taken out, with its bonds.", "film's_making": "The film is modelled by 8 cubic, periodic and stoichiometric cells of 168 atoms, with no surface and no hydrogen of their own. A learned potential cooled each from a melt, at 10 K/ps from 1,900 to 700 K, in a swollen box that it then released, which left it less dense, with wider voids. r²SCAN relaxed the cells to zero pressure, though a cube keeps a shear stress of about 1 GPa, and aged them: it put a vacancy (neutral, and +2) or a proton at each O, or a hydride beside each metal atom, relaxed, undid that and relaxed again, and kept any form that was over 0.04 eV lower with no O–O or metal–metal bond. A wider search can still find lower ones. A sputtered or ALD film isn't made so, and its structure may differ.", "known_errors": "At 30 sites of ten such defects in three compositions, r²SCAN's search was repeated with up to twice the starts and other random shakes. Of their 55 forms, 51 kept their energy within 0.05 eV. The other four differed by 0.3 to 0.5 eV (20 to 35% of r²SCAN's mean gap), two each way, so a search can miss a lower form. In cells four times as large, relaxed again in r²SCAN at the lower cutoff and with no new search, 55 formation energies moved by 0.13 eV, and 39 levels by 0.12 (root mean squares; both about 9% of that gap). Those of charged added O, of two holes and of two trapped electrons moved by up to 0.5. At the same structures, 16 r²SCAN levels differed in VASP by 0.04 eV, and 47 formation energies by 0.08 (root mean squares; 3 and 6% of that gap).", "lab_check": "No energy or level of this defect in an amorphous film was compared with a measurement, so those and their trends with composition are unchecked.", "cell": {"atoms": "In24 Ga24 Zn24 O96", "side_Å": 12.94, "film's_density_g/cm³": 5.53}, "site": "cell 2, site 116, an O that was chosen beside its cell's widest void", "cell's_gap_eV": {"r²SCAN": 1.25, "HSE06": 2.41, "DD-PBE0": 3.51, "HISS": 3.3, "HSE06, relaxed": 2.49}, "charges": [{"charge": "0", "starting_structures": "27", "it_is": "an N₂ molecule", "bonds": ["N–N at 1.096 Å"], "its_anions": [{"atom": "N", "its_metals_(and_how_many_O_each_has)": "none", "Bader_charge_e": -0.02}, {"atom": "N", "its_metals_(and_how_many_O_each_has)": "none", "Bader_charge_e": -0.06}], "from_the_chosen_site_Å": 2.6, "film's_change": {"furthest_move": "Zn by 0.65 Å", "move_over_0.5_Å": "3 Zn", "bonds_broken": "2 Zn–O", "bonds_made": "3 Zn–O"}, "atoms_within_3.5_Å_xyz": "N 0.28 0.45 0.14; N -0.28 -0.45 -0.14; O -0.32 1.89 -1.93; Zn 1.91 -2.02 -0.16; O 2.76 -0.42 0.35; O -2.86 0.58 0.14; Ga -2.10 1.44 -1.44; O -1.27 0.23 2.65; Zn -1.82 1.73 1.56; Zn -0.20 -1.44 2.61; O 0.61 -2.79 -1.22; O 0.93 -2.68 1.53; O -1.91 -2.35 1.55; O -1.68 2.97 -0.07; O -2.35 -0.15 -2.47; Ga -3.12 -1.11 0.88", "its_own_atoms'_wavenumbers_cm⁻¹": [2365, 248, 225, 177, 142, 86], "formation_energy_eV": {"r²SCAN": 0.92, "HSE06": 1.34, "DD-PBE0": 1.3, "HISS": 1.25, "HSE06, relaxed": 1.33}, "to_add_for_a_free_energy_eV": {"against": "1 bar of N₂"}}], "note_on_the_runs": "A run of rough relaxations has up to four, with the time of all and the steps of the longest.", "run_times": ["rough r²SCAN relaxations of a search, in our DFT code, 8 runs (168 to 170 atoms): 98 to 1,024 s each on 4 vCPUs (AMD EPYC, Intel Xeon).", "relaxations with a learned potential, and not DFT (170 atoms): 8 s on one shared H100.", "r²SCAN relaxation and single point, in our DFT code, 3 runs (168 to 170 atoms): 222 to 269 s each on 8 vCPUs (AMD EPYC, Intel Xeon).", "single points in HSE06, DD-PBE0, HISS, with the search for lower states, in our DFT code (170 atoms): 45 s on one H100.", "HSE06 relaxation and single point, in our DFT code (170 atoms): 24 s on one H100.", "r²SCAN force constants by finite differences, in our DFT code, 2 runs (168 to 170 atoms): 291 to 1,020 s each on 8 vCPUs (AMD EPYC, Intel Xeon).", "the molecule N₂ in each method, with its modes, in our DFT code (2 atoms): 175 s on 8 vCPUs (AMD EPYC).", "rough r²SCAN relaxations of a search, in our DFT code (168 atoms): 52 s on 8 vCPUs (Intel Xeon).", "single points in HSE06, DD-PBE0, HISS, with the search for lower states, in our DFT code (168 atoms): 53 s on one H200.", "HSE06 relaxation and single point, in our DFT code (168 atoms): 19 s on one H200.", "single points in r²SCAN, HSE06, DD-PBE0, HISS, with the search for lower states, in our DFT code (168 atoms): 119 s on one H200.", "single points in HSE06, with the search for lower states, in our DFT code (168 atoms): 36 s on one H200."]}